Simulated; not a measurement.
{"formula": "RaSr2P2", "space_group": "P-3m1", "property": "band gap", "method": {"name": "HSE06, without phonons or spin–orbit coupling, but for the values that name the coupling", "program": "dft", "known_error": "In our tests on 150 semiconductors to which it gave 1 to 4 eV, HSE06 missed the measured gap by 0.3 eV on average, and was up to about 1 eV too narrow in ionic ones."}, "notes": ["The change that spin–orbit coupling makes to the gap is from HSE06 made self-consistent with it.", "In our tests on 16 gaps under 4 eV, HSE06 with the coupling was 0.2 eV narrower than measured on average, and it can be 1 eV narrower in an ionic crystal.", "The remaining notes are on the crystal's structure and ground state.", "Nearly all the compounds of Ra from which the hull is built are copies of like elements' compounds, so a missing competing phase is likelier than usual."], "structure": {"cell": {"a": 5.024, "c": 8.044}, "sites": [["Ra", "1a", 0, 0, 0], ["Sr", "2d", "1/3", "2/3", 0.3556], ["P", "2d", "1/3", "2/3", 0.7481]], "relaxed_in": "r²SCAN+rVV10", "starting_structure": "a guess, made by putting other elements into another crystal's structure, with its cell estimated from like compounds, by learned potentials and a fit to DFT's volumes"}, "values": {"band_gap_eV": 2.14, "gap_type": "direct", "valence_top_at": "M", "conduction_bottom_at": "M", "least_direct_gap_eV": 2.14, "band_gap_with_spin_orbit_eV": 2.09, "least_direct_gap_with_spin_orbit_eV": 2.09}, "ground_state": {"method": "r²SCAN+rVV10", "program": "dft", "energy_above_hull_meV_per_atom": 0, "band_gap_eV": 1.69, "band_gap_with_spin_orbit_eV": 1.66, "magnetic_order": "none"}, "run_times": {"this_property": ["HSE06 single point with band energies (5 atoms, 75 k-points, bands at 6 k-points): 14 s on 16 vCPUs (Intel Xeon).", "HSE06 single point (5 atoms, 36 k-points): 8 s on 16 vCPUs (Intel Xeon).", "HSE06+SOC single point (5 atoms, 36 k-points): 8.4 min on 16 vCPUs (Intel Xeon).", "Together these used 2.4 vCPU-hours."]}}